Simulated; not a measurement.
{"subject": "Diffusion of the Ni vacancy along the coincidence interface of Si-terminated NiSi2(111) with Si-terminated 3C-SiC(111)", "series": ["Vacancies, alone or with a guest, diffusing along the coincidence interface of Si-terminated NiSi2(111) with Si-terminated 3C-SiC(111), in which the moving element changes", "Diffusion of the Ni vacancy along interfaces of NiSi2 (fluorite), in which the liner or cap changes"], "method": "Plane-wave PAW r²SCAN, at a cutoff of 480 eV, with no spin–orbit coupling, zero-point energy, tunnelling or entropy. The periodic cell has 212 sites and one defect, 11.4 Å from its images. Its size is fixed, as are the atoms at its second interface, 12.8 Å away through the NiSi2 and 10.1 Å on the other side. The perfect crystal's cell has 96 sites, and meshes that are about as dense. A learned potential proposed the defect's forms and the hops between them, some of several atoms at once, from 4.5 Å into the NiSi2, where heights are negative, to 1.0 Å beyond the interface. Any Si site of the SiC in that zone counted as the wire's do. An optimiser of ours then relaxed on r²SCAN's forces the forms that might be lowest, and the forms and saddles of the lowest routes, aiming at 0.03 eV/Å, on 4 k-points and with a Gaussian smearing of 0.25 eV. Those runs had no spin. For some lesser hop it found only a path that stays under the route's top, and no saddle. Hops in which atoms pass from site to site in a ring round the cell, or that take an antisite about half its width from the rest of the defect, were left out. Each relaxed hop was traced from end to end, in steps that move no atom by more than about 1 Å, so a short one may have no points but its ends and its top. No frequencies were calculated. Each energy is a single point on 24 k-points, with a search for lower electronic states, extrapolated from a smearing of 0.15 eV. There the program solves a few k-points and interpolates to the rest, and the search's trials take a coarser mesh. The other methods are such single points on r²SCAN's deciding structures, on 24 k-points, scaled to their own volume of NiSi2: PBEsol (390 eV, lengths × 1.0007) and RPBE (390 eV, lengths × 1.0174). Lengths, charges and moments are r²SCAN's. A route is a chain of hops that carries the defect on without end, at least partly along the named direction, and its migration barrier is its highest point over that defect's lowest form. Either element could hop into the vacancy, making antisites near it (up to three in the search's starts), so the defect is any such group that lacks one Ni atom, and it travels whole. Routes that need a second vacancy are left out. The clean interface has the crystal's composition, and a strongly bound defect may mean that a real one doesn't. Each migration barrier counts from the lowest state in its own cell, so where the interface binds the mover it can have a higher one than the crystal and still carry more.", "known_errors": "In random cases without a gap, a second search, twice as hard and on another potential, changed the easiest direction's value by 0.03 eV on average (2% of the mean value), and by over 0.1 eV in 4 of 32, and the other direction's by 0.02 eV on average (1% of the mean value), and by over 0.1 eV in 3 of 32. In tests, mostly of metals' grain boundaries, a new search in a cell of about twice the area changed the easiest direction's value by 0.15 eV on average (8% of the mean value), and by over 0.1 eV in 7 of 12, and the other direction's by 0.13 eV on average (6% of the mean value), and by over 0.1 eV in 3 of 11. One ordered boundary or interface at 0 K isn't a real one, which is more disordered and has many routes. ", "lab_check": "This sort missed its lab check, of activation energies along wires' interfaces. Differences between liners or caps were off by 0.39 eV, or 128% of their measured size. Real liners and caps are often amorphous, and ours are crystals.", "clean_interface": {"method": "r²SCAN", "surface_cells_of_wire_and_partner": [9, 13], "angle_between_their_shortest_lattice_vectors_deg": 13.9, "wire_strain_percent": 0, "partner_principal_strains_percent": [2.9, 2.9], "wire_thickness_A": 12.8, "partner_thickness_A": 10.1, "wire_atoms_in_a_full_layer": 27, "wire_atoms_added_at_the_interface": 0, "wires_outer_layers": [{"atoms": 27, "spacing_from_the_partners_first_layer_A": 2.88}], "pairs_across_the_interface": {"Ni-C": {"shortest_A": 3.58}, "Ni-Si": {"shortest_A": 2.62, "within_2.82_A": {"pairs_per_nm2": 2.7, "mean_A": 2.62}}, "Si-C": {"shortest_A": 3.05}, "Si-Si": {"shortest_A": 2.33, "within_2.66_A": {"pairs_per_nm2": 8.8, "mean_A": 2.41}}}, "a_layer_of_the_wire": "It has 3 planes, over which its values are means. The outermost plane is 2.20 Å from the partner's first layer.", "work_of_separation_J_m2": 2.63, "work_of_adhesion_against_a_perfect_face_J_m2": 2.63, "work_of_parting_one_layer_within_the_wire_J_m2": 2.3, "found_by": "learned potentials' searches over translations and the number of the wire's formula units, with the lowest forms relaxed in r²SCAN. The orientation and termination were chosen, and the interface was kept sharp."}, "in_the_perfect_crystal": [{"defect": "the Ni vacancy", "searched": {"PET-MAD": {"starts": 76, "forms": 44, "paths": 133}, "r²SCAN": {"forms": 8, "paths": 4}}, "forms": [{"form": "A", "emptiest_Ni_site_before_it_was_emptied": {"neighbours_A": {"Si": [2.33, 2.33, 2.33, 2.33, 2.33, 2.33, 2.33, 2.33]}, "next_atom_beyond_those_A": 3.81, "Voronoi_volume_A3": 11.0}, "nearest_atom_to_that_site_now_A": 2.21, "over_the_lowest_form_eV": {"r²SCAN": 0.0}}, {"form": "B", "antisites": ["Si on Ni, 2.3 Å from the empty site"], "element_of_the_empty_site": "Si", "emptiest_Si_site_before_it_was_emptied": {"neighbours_A": {"Ni": [2.33, 2.33, 2.33, 2.33], "Si": [2.69, 2.69, 2.69, 2.69, 2.69, 2.69]}, "next_atom_beyond_those_A": 3.81, "Voronoi_volume_A3": 14.0}, "nearest_atom_to_that_site_now_A": 2.19, "over_the_lowest_form_eV": {"r²SCAN": 0.36}}, {"form": "C", "antisites": ["Si on Ni, 4.5 Å from the empty site"], "element_of_the_empty_site": "Si", "emptiest_Si_site_before_it_was_emptied": {"neighbours_A": {"Ni": [2.33, 2.33, 2.33, 2.33], "Si": [2.69, 2.69, 2.69, 2.69, 2.69, 2.69]}, "next_atom_beyond_those_A": 3.81, "Voronoi_volume_A3": 14.0}, "nearest_atom_to_that_site_now_A": 2.42, "over_the_lowest_form_eV": {"r²SCAN": 0.92}}, {"form": "D", "antisites": ["Ni on Si, 2.3 Å from the empty site", "Si on Ni, 3.8 Å from the empty site"], "element_of_the_empty_site": "Ni", "emptiest_Ni_site_before_it_was_emptied": {"neighbours_A": {"Si": [2.33, 2.33, 2.33, 2.33, 2.33, 2.33, 2.33, 2.33]}, "next_atom_beyond_those_A": 3.81, "Voronoi_volume_A3": 11.0}, "nearest_atom_to_that_site_now_A": 1.92, "over_the_lowest_form_eV": {"r²SCAN": 1.37}}, {"form": "E", "antisites": ["Ni on Si, 2.7 Å from the empty site", "Si on Ni, 2.3 Å from the empty site", "Si on Ni, 2.3 Å from the empty site"], "element_of_the_empty_site": "Si", "emptiest_Si_site_before_it_was_emptied": {"neighbours_A": {"Ni": [2.33, 2.33, 2.33, 2.33], "Si": [2.69, 2.69, 2.69, 2.69, 2.69, 2.69]}, "next_atom_beyond_those_A": 3.81, "Voronoi_volume_A3": 14.0}, "nearest_atom_to_that_site_now_A": 2.0, "over_the_lowest_form_eV": {"r²SCAN": 1.41}}, {"form": "F", "antisites": ["Ni on Si, 2.3 Å from the empty site", "Si on Ni, 3.8 Å from the empty site"], "element_of_the_empty_site": "Ni", "emptiest_Ni_site_before_it_was_emptied": {"neighbours_A": {"Si": [2.33, 2.33, 2.33, 2.33, 2.33, 2.33, 2.33, 2.33]}, "next_atom_beyond_those_A": 3.81, "Voronoi_volume_A3": 11.0}, "nearest_atom_to_that_site_now_A": 1.97, "over_the_lowest_form_eV": {"r²SCAN": 1.61}}, {"form": "G", "antisites": ["Ni on Si, 4.5 Å from the empty site", "Si on Ni, 3.8 Å from the empty site"], "element_of_the_empty_site": "Ni", "emptiest_Ni_site_before_it_was_emptied": {"neighbours_A": {"Si": [2.33, 2.33, 2.33, 2.33, 2.33, 2.33, 2.33, 2.33]}, "next_atom_beyond_those_A": 3.81, "Voronoi_volume_A3": 11.0}, "nearest_atom_to_that_site_now_A": 2.13, "over_the_lowest_form_eV": {"r²SCAN": 1.81}}, {"form": "H", "antisites": ["Ni on Si, 4.5 Å from the empty site", "Si on Ni, 3.8 Å from the empty site"], "element_of_the_empty_site": "Ni", "emptiest_Ni_site_before_it_was_emptied": {"neighbours_A": {"Si": [2.33, 2.33, 2.33, 2.33, 2.33, 2.33, 2.33, 2.33]}, "next_atom_beyond_those_A": 3.81, "Voronoi_volume_A3": 11.0}, "nearest_atom_to_that_site_now_A": 2.07, "over_the_lowest_form_eV": {"r²SCAN": 2.13}}], "main_hops": [{"hop": 1, "between_forms": ["D", "E"], "atoms_that_move_A": [["Si", 1.59]], "Si_at_the_top": {"neighbours_A": {"Ni": [2.18], "Si": [2.32, 2.32]}, "next_atom_beyond_those_A": 2.66, "Voronoi_volume_A3": 15.7, "Bader_charge_e": 0.25}, "top_over_its_two_ends_eV": {"r²SCAN": [0.27, 0.23]}, "top_over_the_lowest_form_eV": {"r²SCAN": 1.64}}, {"hop": 2, "between_forms": ["A", "D"], "atoms_that_move_A": [["Si", 2.18], ["Ni", 2.17]], "Si_at_the_top": {"neighbours_A": {"Si": [2.36, 2.36, 2.36, 2.48, 2.48, 2.54, 2.6], "Ni": [2.74]}, "next_atom_beyond_those_A": 3.69, "Voronoi_volume_A3": 13.6, "Bader_charge_e": 0.2}, "top_over_its_two_ends_eV": {"r²SCAN": [2.23, 0.86]}, "top_over_the_lowest_form_eV": {"r²SCAN": 2.23}}], "lowest_route_in_any_direction": {"hops_in_a_repeat": 4, "repeat_A": 3.8, "highest_hop": 2, "migration_barrier_eV": {"r²SCAN": 2.23, "PBEsol": 2.14, "RPBE": 1.84}}}], "at_the_interface": [{"defect": "the Ni vacancy", "searched": {"PET-MAD": {"starts": 114, "forms": 100, "paths": 468}, "r²SCAN": {"forms": 15, "paths": 9, "further_tops_looked_at": 7}}, "forms": [{"form": "A", "emptiest_Ni_site_before_it_was_emptied": {"height_A": -2.08, "neighbours_A": {"Si": [2.21, 2.25, 2.25, 2.28, 2.3, 2.3, 2.33]}, "next_atom_beyond_those_A": 3.58, "Voronoi_volume_A3": 11.7}, "nearest_atom_to_that_site_now_A": 2.03, "over_the_lowest_form_eV": {"r²SCAN": 0.0}}, {"form": "B", "emptiest_Ni_site_before_it_was_emptied": {"height_A": -1.82, "neighbours_A": {"Si": [2.27, 2.28, 2.31, 2.31, 2.37, 2.4, 2.42]}, "next_atom_beyond_those_A": 3.14, "Voronoi_volume_A3": 12.6}, "nearest_atom_to_that_site_now_A": 1.96, "host_atoms_well_off_their_sites": 2, "over_the_lowest_form_eV": {"r²SCAN": 0.01}}, {"form": "C", "emptiest_Ni_site_before_it_was_emptied": {"height_A": -1.82, "neighbours_A": {"Si": [2.27, 2.28, 2.31, 2.31, 2.37, 2.4, 2.42]}, "next_atom_beyond_those_A": 3.14, "Voronoi_volume_A3": 12.6}, "nearest_atom_to_that_site_now_A": 2.01, "over_the_lowest_form_eV": {"r²SCAN": 0.12}}, {"form": "D", "atoms_between_sites": ["Si"], "element_of_the_empty_site": "Si", "emptiest_Si_site_before_it_was_emptied": {"height_A": -1.13, "neighbours_A": {"Ni": [2.25, 2.4, 2.42], "Si": [2.41, 2.41, 2.41]}, "next_atom_beyond_those_A": 2.73, "Voronoi_volume_A3": 14.9}, "nearest_atom_to_that_site_now_A": 1.27, "host_atoms_well_off_their_sites": 1, "over_the_lowest_form_eV": {"r²SCAN": 0.36}}, {"form": "E", "antisites": ["Ni on Si, 2.7 Å from the empty site", "Si on Ni, 2.4 Å from the empty site"], "atoms_between_sites": ["Si"], "element_of_the_empty_site": "Si", "emptiest_Si_site_before_it_was_emptied": {"height_A": -1.13, "neighbours_A": {"Ni": [2.25, 2.4, 2.42], "Si": [2.41, 2.41, 2.41]}, "next_atom_beyond_those_A": 2.73, "Voronoi_volume_A3": 14.9}, "nearest_atom_to_that_site_now_A": 1.29, "host_atoms_well_off_their_sites": 1, "over_the_lowest_form_eV": {"r²SCAN": 0.4}}, {"form": "F", "antisites": ["Ni on Si, 2.3 Å from the empty site", "Si on Ni, 4.0 Å from the empty site"], "element_of_the_empty_site": "Ni", "emptiest_Ni_site_before_it_was_emptied": {"height_A": -2.08, "neighbours_A": {"Si": [2.21, 2.25, 2.25, 2.28, 2.3, 2.3, 2.33]}, "next_atom_beyond_those_A": 3.58, "Voronoi_volume_A3": 11.7}, "nearest_atom_to_that_site_now_A": 1.85, "over_the_lowest_form_eV": {"r²SCAN": 1.12}}, {"form": "G", "antisites": ["Si on Ni, 2.3 Å from the empty site"], "element_of_the_empty_site": "Si", "emptiest_Si_site_before_it_was_emptied": {"height_A": -2.7, "neighbours_A": {"Ni": [2.25, 2.25, 2.25, 2.36], "Si": [2.6, 2.6, 2.6, 2.7, 2.7, 2.7]}, "next_atom_beyond_those_A": 3.73, "Voronoi_volume_A3": 13.2}, "nearest_atom_to_that_site_now_A": 1.95, "over_the_lowest_form_eV": {"r²SCAN": 1.23}}, {"form": "H", "antisites": ["Ni on Si, 2.4 Å from the empty site", "Si on Ni, 4.0 Å from the empty site"], "element_of_the_empty_site": "Ni", "emptiest_Ni_site_before_it_was_emptied": {"height_A": -1.82, "neighbours_A": {"Si": [2.27, 2.28, 2.31, 2.31, 2.37, 2.4, 2.42]}, "next_atom_beyond_those_A": 3.14, "Voronoi_volume_A3": 12.6}, "nearest_atom_to_that_site_now_A": 1.76, "over_the_lowest_form_eV": {"r²SCAN": 1.34}}, {"form": "I", "antisites": ["Ni on Si, 2.3 Å from the empty site", "Si on Ni, 3.7 Å from the empty site"], "atoms_between_sites": ["Si"], "element_of_the_empty_site": "Ni", "emptiest_Ni_site_before_it_was_emptied": {"height_A": -2.08, "neighbours_A": {"Si": [2.21, 2.25, 2.25, 2.28, 2.3, 2.3, 2.33]}, "next_atom_beyond_those_A": 3.58, "Voronoi_volume_A3": 11.7}, "nearest_atom_to_that_site_now_A": 1.45, "over_the_lowest_form_eV": {"r²SCAN": 1.35}}, {"form": "J", "antisites": ["Ni on Si, 2.3 Å from the empty site", "Si on Ni, 3.7 Å from the empty site"], "element_of_the_empty_site": "Ni", "emptiest_Ni_site_before_it_was_emptied": {"height_A": -2.08, "neighbours_A": {"Si": [2.21, 2.25, 2.25, 2.28, 2.3, 2.3, 2.33]}, "next_atom_beyond_those_A": 3.58, "Voronoi_volume_A3": 11.7}, "nearest_atom_to_that_site_now_A": 1.96, "over_the_lowest_form_eV": {"r²SCAN": 1.38}}, {"form": "K", "antisites": ["Ni on Si, 2.3 Å from the empty site", "Si on Ni, 3.7 Å from the empty site"], "element_of_the_empty_site": "Ni", "emptiest_Ni_site_before_it_was_emptied": {"height_A": -2.08, "neighbours_A": {"Si": [2.21, 2.25, 2.25, 2.28, 2.3, 2.3, 2.33]}, "next_atom_beyond_those_A": 3.58, "Voronoi_volume_A3": 11.7}, "nearest_atom_to_that_site_now_A": 1.75, "over_the_lowest_form_eV": {"r²SCAN": 1.38}}, {"form": "L", "emptiest_Ni_site_before_it_was_emptied": {"height_A": -1.82, "neighbours_A": {"Si": [2.27, 2.28, 2.31, 2.31, 2.37, 2.4, 2.42]}, "next_atom_beyond_those_A": 3.14, "Voronoi_volume_A3": 12.6}, "nearest_atom_to_that_site_now_A": 2.07, "host_atoms_well_off_their_sites": 1, "over_the_lowest_form_eV": {"r²SCAN": 1.57}}], "main_hops": [{"hop": 1, "between_forms": ["L", "C"], "atoms_that_move_A": [["Ni", 2.47]], "Ni_at_the_top": {"height_A": -2.54, "neighbours_A": {"Si": [2.13, 2.18, 2.34, 2.36, 2.49]}, "next_atom_beyond_those_A": 2.79, "Voronoi_volume_A3": 14.4}, "top_over_its_two_ends_eV": {"r²SCAN": [0.19, 1.64]}, "top_over_the_lowest_form_eV": {"r²SCAN": 1.76}}, {"hop": 2, "between_forms": ["H", "F"], "atoms_that_move_A": [["Si", 1.86], ["Si", 1.72]], "Si_at_the_top": {"height_A": -1.41, "neighbours_A": {"Ni": [2.19], "Si": [2.3, 2.39, 2.44, 2.76, 2.79]}, "next_atom_beyond_those_A": 3.33, "Voronoi_volume_A3": 16.0}, "top_over_its_two_ends_eV": {"r²SCAN": [0.46, 0.68]}, "top_over_the_lowest_form_eV": {"r²SCAN": 1.79}}, {"hop": 3, "between_forms": ["K", "G"], "atoms_that_move_A": [["Ni", 2.12]], "Ni_at_the_top": {"height_A": -2.52, "neighbours_A": {"Si": [2.19, 2.27, 2.29, 2.3, 2.39]}, "next_atom_beyond_those_A": 2.63, "Voronoi_volume_A3": 13.7}, "top_over_its_two_ends_eV": {"r²SCAN": [0.44, 0.59]}, "top_over_the_lowest_form_eV": {"r²SCAN": 1.82}}, {"hop": 4, "between_forms": ["J", "I"], "atoms_that_move_A": [["Si", 1.72], ["Si", 1.36]], "Si_at_the_top": {"height_A": -1.35, "neighbours_A": {"Ni": [2.31, 2.64], "Si": [2.4, 2.4, 2.58, 2.73, 2.75, 2.94]}, "next_atom_beyond_those_A": 3.13, "Voronoi_volume_A3": 15.4}, "top_over_its_two_ends_eV": {"r²SCAN": [0.49, 0.51]}, "top_over_the_lowest_form_eV": {"r²SCAN": 1.86}}], "lowest_route_along_[-101]": {"hops_in_a_repeat": 13, "repeat_A": {"[-101]": 11.42, "[1-21]": 0.0}, "highest_hop": 4, "migration_barrier_eV": {"r²SCAN": 1.86, "PBEsol": 1.72, "RPBE": 1.55}}, "lowest_route_along_[1-21]": {"hops_in_a_repeat": 13, "repeat_A": {"[-101]": 5.71, "[1-21]": 9.89}, "highest_hop": 4, "migration_barrier_eV": {"r²SCAN": 1.86, "PBEsol": 1.72, "RPBE": 1.55}}}], "result": {"in the perfect crystal": {"migration_barrier_eV": {"r²SCAN": 2.23, "PBEsol": 2.14, "RPBE": 1.84}}, "along [-101]": {"migration_barrier_eV": {"r²SCAN": 1.86, "PBEsol": 1.72, "RPBE": 1.55}}, "along [1-21]": {"migration_barrier_eV": {"r²SCAN": 1.86, "PBEsol": 1.72, "RPBE": 1.55}}, "segregation_energy_eV_negative_if_bound": {"r²SCAN": -0.59, "PBEsol": -0.5, "RPBE": -0.62}, "easiest_top_over_the_lowest_state_in_the_perfect_crystal_eV": {"r²SCAN": 1.28, "PBEsol": 1.22, "RPBE": 0.94}, "easiest_direction_less_the_perfect_crystal_eV": {"r²SCAN": -0.37, "PBEsol": -0.42, "RPBE": -0.29}, "agreement": "The methods agree on the sign. In r²SCAN, PBEsol and RPBE the migration barrier is lower along the interface. They span 0.13 eV, or 31% of the largest.", "with_the_segregation_energy_counted": {"about": "That difference plus the segregation energy is the change in the activation energy of the flux that this defect carries, while it's dilute and in equilibrium with the perfect crystal. A strongly bound one soon fills its sites, and then gains less. Another defect may carry more.", "easiest_direction_less_the_perfect_crystal_eV": {"r²SCAN": -0.95, "PBEsol": -0.92, "RPBE": -0.91}, "agreement": "The methods agree on the sign. In r²SCAN, PBEsol and RPBE that flux has a lower activation energy along the interface. They span 0.04 eV, or 4% of the largest."}, "log10_rates": {"about": "The common logarithm of (kT/h) exp(−E/kT), per second, with that migration barrier as E. The prefactor is assumed, and entropies and correlation are left out, so it may be off by a few powers of ten. It's for a defect that is already there.", "at_100_C": {"easiest direction": {"r²SCAN": -12.2, "PBEsol": -10.3, "RPBE": -8.0, "spread": 4.2}, "perfect crystal": {"r²SCAN": -17.2, "PBEsol": -16.0, "RPBE": -12.0, "spread": 5.2}}, "at_400_C": {"easiest direction": {"r²SCAN": -0.8, "PBEsol": 0.3, "RPBE": 1.5, "spread": 2.3}, "perfect crystal": {"r²SCAN": -3.5, "PBEsol": -2.9, "RPBE": -0.6, "spread": 2.9}}}}, "structures": {"of": "the Ni vacancy, at the interface, relaxed in r²SCAN", "cell_A": [[11.424, 0.0, 0.0], [-5.712, 9.8935, 0.0], [0.0, 0.0, 22.908]], "interface_at_z_A": 11.45, "symbols": "Si Si Si Si Si Si Si Si Si Si Si Si Si Si Si Si Si Si Si Si Si Si Si Si Si Si Si Si Si Si Si C C C C C C C C C C C C C Ni Ni Ni Ni Ni Ni Ni Ni Ni Si Si Si Si Si Si Si Si Si Si Si Si Si Si Si Si Si Si Si Si Si Si Si Si Si Si Si Si Si Si Si Si Si Si Si Si Si Si Si Si Si Si Si Si Si Si Si Si Si Si Si Si Si Si Si Si Si Si Si Si Si Si Si Si Si Si Si C C C C C C C C C C C C C Si Si Si Si Si Si Si Si Si Si Si Si Si C C C C C C C C C C C C C Si Si Si Si Si Si Si Si Si Si Si Si Si C C C C C C C C C C C C C Ni Ni Ni Ni Ni Ni Ni Ni Ni Ni Ni Ni Ni Ni Ni Ni Ni Ni Ni Ni Ni Ni Ni Ni Ni Ni", "lowest_form_A": [[-5.71, 9.89, 22.24], [-1.51, 3.4, 22.5], [-3.6, 6.38, 22.5], [-2.0, 9.5, 22.5], [1.99, 3.57, 22.5], [0.0, 6.59, 22.61], [1.63, 9.82, 22.5], [5.72, 3.29, 22.28], [3.52, 6.87, 22.5], [9.62, 1.26, 0.92], [7.59, 4.41, 0.99], [5.52, 7.69, 0.92], [2.0, 0.93, 0.92], [0.13, 4.41, 1.19], [-1.94, 7.57, 1.19], [5.74, 1.11, 0.99], [3.81, 4.36, 0.99], [1.83, 7.79, 1.19], [9.19, 2.22, 20.1], [-5.71, 9.89, 19.83], [0.78, 2.96, 20.07], [-3.53, 7.74, 20.07], [3.04, 0.82, 20.1], [3.93, 3.79, 20.1], [-1.38, 5.36, 20.13], [-0.37, 8.4, 20.13], [6.18, 1.5, 20.1], [7.04, 4.59, 20.1], [1.76, 6.01, 20.13], [2.77, 9.08, 20.07], [4.91, 6.85, 20.1], [-1.0, 3.55, 20.67], [1.23, 1.18, 20.57], [2.13, 4.17, 20.68], [-2.13, 8.99, 20.67], [4.43, 2.07, 20.75], [5.3, 5.02, 20.75], [0.0, 6.59, 20.71], [1.03, 9.65, 20.68], [7.42, 2.79, 20.75], [-3.16, 5.96, 20.68], [3.14, 7.24, 20.67], [9.78, 0.46, 20.57], [6.13, 8.23, 20.57], [3.66, 8.98, 0.47], [7.67, 2.33, 0.01], [5.58, 5.47, 0.01], [-3.89, 8.56, 0.47], [0.25, 2.24, 0.47], [-1.8, 5.4, 0.63], [-0.13, 8.75, 0.63], [3.9, 2.08, 0.01], [1.94, 5.62, 0.63], [-3.8, 8.75, 2.7], [0.07, 2.2, 2.7], [-1.84, 5.47, 2.83], [-0.02, 8.77, 2.83], [3.85, 2.17, 2.43], [1.93, 5.53, 2.82], [3.81, 8.82, 2.7], [7.65, 2.22, 2.43], [5.7, 5.49, 2.43], [-5.68, 9.89, 4.07], [-1.88, 3.32, 4.2], [7.61, 6.56, 4.22], [-1.86, 9.89, 4.24], [1.98, 3.28, 4.25], [0.03, 6.59, 4.32], [7.64, 0.04, 4.2], [5.73, 3.29, 4.13], [3.81, 6.57, 4.2], [-1.89, 7.7, 5.89], [1.97, 1.11, 5.76], [0.09, 4.38, 5.88], [1.93, 7.72, 5.85], [5.73, 1.12, 5.7], [3.86, 4.4, 5.7], [5.75, 7.66, 5.75], [9.55, 1.11, 5.74], [7.66, 4.38, 5.7], [-3.87, 8.77, 7.38], [0.08, 2.1, 7.32], [-1.84, 5.47, 7.44], [0.04, 8.8, 7.4], [3.89, 2.18, 7.34], [1.93, 5.54, 7.47], [3.9, 8.87, 7.3], [7.66, 2.23, 7.15], [5.72, 5.48, 7.16], [0.02, 6.64, 9.0], [-1.97, 9.82, 8.91], [2.1, 3.36, 8.96], [3.78, 6.68, 8.87], [7.61, 0.05, 8.87], [5.62, 3.15, 8.84], [7.63, 6.42, 8.92], [-5.64, 9.87, 10.32], [-1.72, 3.29, 8.87], [-1.95, 7.58, 10.44], [2.26, 1.04, 10.25], [0.22, 4.32, 10.44], [1.94, 7.99, 10.44], [5.82, 1.22, 10.25], [3.82, 4.29, 10.26], [5.54, 7.44, 10.32], [9.51, 1.35, 10.3], [7.54, 4.36, 10.26], [-3.43, 7.67, 12.54], [-1.36, 5.32, 12.41], [-0.47, 8.39, 12.44], [0.78, 3.12, 12.56], [1.79, 6.05, 12.42], [2.59, 9.01, 12.58], [2.99, 0.84, 12.56], [3.94, 3.84, 12.58], [4.92, 6.88, 12.58], [-5.72, 9.89, 12.64], [6.1, 1.5, 12.58], [7.07, 4.54, 12.57], [9.21, 2.17, 12.57], [-2.19, 8.97, 13.16], [-0.0, 6.59, 13.04], [0.85, 9.61, 13.16], [2.17, 4.32, 13.17], [3.12, 7.28, 13.16], [9.62, 0.41, 13.2], [4.36, 2.06, 13.16], [5.31, 5.08, 13.15], [6.23, 8.13, 13.21], [1.25, 1.34, 13.19], [7.46, 2.74, 13.16], [-3.07, 5.86, 13.14], [-0.98, 3.53, 13.16], [-3.06, 5.85, 15.05], [-0.93, 3.55, 15.05], [-0.0, 6.59, 14.99], [1.29, 1.3, 15.08], [2.18, 4.32, 15.07], [3.09, 7.31, 15.05], [-2.19, 8.92, 15.05], [4.37, 2.04, 15.08], [5.29, 5.08, 15.07], [6.19, 8.12, 15.08], [0.86, 9.62, 15.06], [7.46, 2.76, 15.07], [9.64, 0.46, 15.08], [-1.74, 7.12, 15.65], [0.41, 4.82, 15.65], [1.32, 7.84, 15.65], [2.62, 2.56, 15.69], [3.52, 5.56, 15.68], [4.4, 8.58, 15.65], [4.83, 0.26, 15.69], [5.71, 3.29, 15.68], [6.61, 6.34, 15.68], [-3.93, 9.42, 15.65], [7.89, 0.98, 15.68], [8.76, 4.06, 15.68], [-0.49, 1.78, 15.64], [8.78, 4.06, 17.58], [-0.48, 1.78, 17.52], [0.41, 4.82, 17.57], [-3.93, 9.42, 17.52], [2.61, 2.55, 17.58], [3.52, 5.57, 17.58], [-1.74, 7.12, 17.57], [4.83, 0.26, 17.59], [5.71, 3.3, 17.59], [6.62, 6.35, 17.58], [1.33, 7.83, 17.57], [7.9, 0.98, 17.58], [4.41, 8.59, 17.53], [-1.34, 5.34, 18.2], [0.82, 3.04, 18.16], [1.75, 6.05, 18.2], [3.08, 0.8, 18.19], [3.95, 3.8, 18.2], [4.86, 6.82, 18.18], [-0.41, 8.38, 18.2], [6.15, 1.52, 18.2], [7.03, 4.56, 18.2], [-3.49, 7.66, 18.16], [2.67, 9.08, 18.17], [9.19, 2.27, 18.18], [-5.71, 9.89, 18.0], [5.69, 7.61, 3.39], [9.51, 1.18, 3.38], [7.59, 4.38, 3.35], [-1.9, 7.68, 3.59], [2.02, 1.1, 3.39], [0.08, 4.38, 3.59], [1.92, 7.73, 3.56], [5.75, 1.14, 3.35], [3.86, 4.35, 3.35], [7.69, 6.53, 6.57], [-5.66, 9.88, 6.33], [-1.82, 3.32, 6.53], [0.04, 6.59, 6.66], [-1.86, 9.89, 6.6], [2.02, 3.34, 6.63], [3.8, 6.6, 6.53], [7.6, 0.01, 6.52], [5.74, 3.3, 6.44], [-1.76, 5.38, 9.86], [-3.86, 8.54, 9.73], [0.26, 2.19, 9.63], [1.94, 5.74, 9.9], [-0.1, 8.84, 9.77], [5.62, 5.36, 9.36], [3.82, 8.93, 9.58], [7.69, 2.27, 9.35]], "top_of_the_easiest_route_A": [[-5.71, 9.89, 22.24], [-1.51, 3.4, 22.5], [-3.6, 6.38, 22.5], [-2.0, 9.5, 22.5], [1.99, 3.57, 22.5], [0.0, 6.59, 22.61], [1.63, 9.82, 22.5], [5.72, 3.29, 22.28], [3.52, 6.87, 22.5], [9.62, 1.26, 0.92], [7.59, 4.41, 0.99], [5.52, 7.69, 0.92], [2.0, 0.93, 0.92], [0.13, 4.41, 1.19], [-1.94, 7.57, 1.19], [5.74, 1.11, 0.99], [3.81, 4.36, 0.99], [1.83, 7.79, 1.19], [9.19, 2.22, 20.1], [-5.71, 9.89, 19.83], [0.78, 2.96, 20.07], [-3.53, 7.74, 20.07], [3.04, 0.82, 20.1], [3.93, 3.79, 20.1], [-1.38, 5.36, 20.13], [-0.37, 8.4, 20.13], [6.18, 1.5, 20.1], [7.04, 4.59, 20.1], [1.76, 6.01, 20.13], [2.77, 9.08, 20.07], [4.91, 6.85, 20.1], [-1.0, 3.55, 20.67], [1.23, 1.18, 20.57], [2.13, 4.17, 20.68], [-2.13, 8.99, 20.67], [4.43, 2.07, 20.75], [5.3, 5.02, 20.75], [0.0, 6.59, 20.71], [1.03, 9.65, 20.68], [7.42, 2.79, 20.75], [-3.16, 5.96, 20.68], [3.14, 7.24, 20.67], [9.78, 0.46, 20.57], [6.13, 8.23, 20.57], [3.66, 8.98, 0.47], [7.67, 2.33, 0.01], [5.58, 5.47, 0.01], [-3.89, 8.56, 0.47], [0.25, 2.24, 0.47], [-1.8, 5.4, 0.63], [-0.13, 8.75, 0.63], [3.9, 2.08, 0.01], [1.94, 5.62, 0.63], [-3.81, 8.77, 2.7], [0.07, 2.22, 2.7], [-1.84, 5.5, 2.84], [-0.04, 8.77, 2.83], [3.84, 2.18, 2.43], [1.92, 5.56, 2.83], [3.81, 8.84, 2.7], [7.64, 2.23, 2.44], [5.7, 5.5, 2.43], [-5.68, 9.9, 4.07], [-1.89, 3.34, 4.21], [7.58, 6.56, 4.28], [-1.87, 9.91, 4.25], [1.98, 3.29, 4.24], [0.02, 6.61, 4.33], [7.63, 0.07, 4.2], [5.73, 3.31, 4.11], [3.82, 6.58, 4.21], [-1.96, 7.71, 5.94], [1.96, 1.14, 5.76], [0.08, 4.4, 5.88], [1.93, 7.75, 5.86], [5.71, 1.13, 5.7], [3.87, 4.42, 5.68], [5.74, 7.68, 5.76], [9.54, 1.16, 5.74], [7.65, 4.4, 5.7], [-3.9, 8.78, 7.41], [0.09, 2.12, 7.33], [-1.83, 5.49, 7.47], [0.02, 8.84, 7.38], [3.96, 2.29, 7.37], [1.93, 5.57, 7.42], [3.9, 8.93, 7.28], [7.61, 2.29, 7.21], [5.65, 5.36, 7.41], [0.08, 6.69, 8.99], [-2.02, 9.76, 8.91], [2.0, 3.45, 8.91], [3.76, 6.83, 8.79], [7.61, 0.11, 8.86], [3.91, 2.67, 10.07], [7.69, 6.38, 9.0], [-5.69, 9.84, 10.32], [-1.68, 3.31, 8.89], [-1.9, 7.58, 10.45], [2.2, 0.97, 10.31], [0.29, 4.29, 10.46], [1.91, 8.01, 10.43], [5.88, 1.33, 10.24], [4.54, 4.99, 10.11], [5.53, 7.37, 10.28], [9.53, 1.37, 10.3], [7.23, 4.4, 10.18], [-3.44, 7.67, 12.53], [-1.35, 5.32, 12.4], [-0.48, 8.38, 12.45], [0.8, 3.11, 12.55], [1.8, 6.05, 12.4], [2.59, 9.0, 12.57], [3.0, 0.8, 12.6], [3.96, 3.8, 12.5], [4.92, 6.86, 12.58], [-5.73, 9.88, 12.64], [6.12, 1.48, 12.58], [7.06, 4.55, 12.54], [9.21, 2.17, 12.57], [-2.19, 8.94, 13.18], [0.01, 6.58, 13.04], [0.85, 9.6, 13.16], [2.21, 4.3, 13.12], [3.12, 7.27, 13.16], [9.62, 0.41, 13.2], [4.37, 2.03, 13.17], [5.31, 5.06, 13.16], [6.22, 8.12, 13.2], [1.25, 1.33, 13.2], [7.46, 2.75, 13.15], [-3.07, 5.85, 13.12], [-0.96, 3.53, 13.14], [-3.06, 5.84, 15.04], [-0.92, 3.55, 15.04], [0.0, 6.58, 14.99], [1.29, 1.3, 15.08], [2.2, 4.31, 15.04], [3.09, 7.31, 15.05], [-2.18, 8.9, 15.06], [4.38, 2.03, 15.08], [5.29, 5.06, 15.07], [6.19, 8.11, 15.08], [0.87, 9.61, 15.07], [7.47, 2.77, 15.06], [9.64, 0.46, 15.08], [-1.74, 7.11, 15.64], [0.42, 4.81, 15.64], [1.32, 7.83, 15.65], [2.62, 2.55, 15.68], [3.52, 5.55, 15.68], [4.4, 8.58, 15.65], [4.84, 0.26, 15.69], [5.71, 3.29, 15.68], [6.61, 6.33, 15.68], [-3.94, 9.41, 15.65], [7.89, 0.98, 15.68], [8.77, 4.06, 15.67], [-0.49, 1.78, 15.64], [8.78, 4.05, 17.58], [-0.48, 1.78, 17.52], [0.42, 4.81, 17.56], [-3.93, 9.41, 17.52], [2.61, 2.55, 17.58], [3.52, 5.56, 17.58], [-1.74, 7.12, 17.57], [4.84, 0.26, 17.59], [5.71, 3.29, 17.59], [6.62, 6.34, 17.58], [1.33, 7.83, 17.57], [7.9, 0.98, 17.58], [4.41, 8.58, 17.52], [-1.34, 5.34, 18.2], [0.82, 3.03, 18.16], [1.76, 6.05, 18.2], [3.08, 0.79, 18.18], [3.95, 3.8, 18.2], [4.86, 6.82, 18.18], [-0.41, 8.38, 18.2], [6.15, 1.51, 18.2], [7.04, 4.56, 18.2], [-3.49, 7.66, 18.16], [2.67, 9.08, 18.16], [9.19, 2.26, 18.18], [-5.71, 9.89, 18.0], [5.69, 7.62, 3.38], [9.51, 1.19, 3.38], [7.59, 4.4, 3.34], [-1.94, 7.69, 3.63], [2.01, 1.12, 3.38], [0.07, 4.4, 3.59], [1.92, 7.75, 3.57], [5.74, 1.14, 3.34], [3.85, 4.36, 3.33], [7.6, 6.51, 6.68], [-5.66, 9.91, 6.33], [-1.83, 3.35, 6.54], [0.01, 6.63, 6.65], [-1.89, 9.94, 6.62], [2.02, 3.37, 6.61], [3.82, 6.61, 6.54], [7.6, 0.05, 6.53], [5.75, 3.31, 6.35], [-1.64, 5.4, 9.87], [-3.88, 8.48, 9.78], [0.26, 2.15, 9.63], [2.02, 5.74, 9.84], [-0.1, 8.92, 9.74], [5.61, 3.42, 8.8], [3.79, 8.96, 9.59], [7.75, 2.32, 9.4]]}, "run_times": ["search for forms and paths on the learned potential PET-MAD (211 atoms): 8,482 s on 16 vCPUs (AMD EPYC).", "r²SCAN relaxations of forms, paths and saddles in the DFT code, 36 runs (95 to 211 atoms): 168 to 5,635 s each on 8 vCPUs (AMD EPYC, AMD EPYC 9755, Intel Xeon).", "search for forms and paths on the learned potential PET-MAD, 12 runs (95 to 211 atoms): 4 to 1,822 s each on 8 vCPUs (AMD EPYC, Intel Xeon).", "r²SCAN single point, with a search for lower electronic states, in the DFT code, 17 runs (211 to 212 atoms): 542 to 2,018 s each on 16 vCPUs (AMD EPYC, Intel Xeon).", "PBEsol stresses of the perfect crystal, for its lattice, in the DFT code (3 atoms): 6 s on 16 vCPUs (AMD EPYC).", "PBEsol single point, with a search for lower electronic states, in the DFT code, 5 runs (211 to 212 atoms): 237 to 329 s each on 16 vCPUs (AMD EPYC).", "RPBE stresses of the perfect crystal, for its lattice, in the DFT code (3 atoms): 6 s on 16 vCPUs (AMD EPYC).", "RPBE single point, with a search for lower electronic states, in the DFT code, 5 runs (211 to 212 atoms): 339 to 1,024 s each on 16 vCPUs (AMD EPYC, Intel Xeon).", "r²SCAN single point, with a search for lower electronic states, in the DFT code, 11 runs (95 to 96 atoms): 441 to 588 s each on 8 vCPUs (AMD EPYC).", "PBEsol single point, with a search for lower electronic states, in the DFT code, 3 runs (95 to 96 atoms): 145 to 239 s each on 8 vCPUs (AMD EPYC).", "RPBE single point, with a search for lower electronic states, in the DFT code, 3 runs (95 to 96 atoms): 148 to 262 s each on 8 vCPUs (AMD EPYC)."]}